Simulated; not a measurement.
{"formula": "Ra2PtCmO6", "space_group": "Fm-3m", "property": "band gap", "method": {"name": "HSE06, without phonons or spin–orbit coupling", "program": "dft"}, "notes": ["HSE06 exaggerates a metal's splitting of the spins, and can make a half-metal of one that really has no such gap, or no moments.", "The calculation keeps the crystal's symmetry, so it could miss a gap that needs orbitals or charges to order, or atoms to pair.", "Spin–orbit coupling, which is left out, can open a gap in a partly filled 4d or 5d shell.", "The remaining notes are on the crystal's structure and ground state.", "Nearly all the compounds of Cm and Ra from which the hull is built are copies of like elements' compounds, so a missing competing phase is likelier than usual.", "Without a U, r²SCAN can turn an insulating oxide or halide with moments into a metal.", "r²SCAN can choose the wrong magnetic order in a metal."], "caution": "Some of these results are doubtful; see the notes after them.", "values": {"band_gap_eV": 0.0, "gap_of_one_spin_eV": 4.16}, "structure": {"cell": {"a": 8.531}, "sites": [["Ra", "8c", 0.25, 0.25, 0.25], ["Pt", "4a", 0, 0, 0], ["Cm", "4b", 0.5, 0.5, 0.5], ["O", "24e", 0.2354, 0, 0]], "relaxed_in": "r²SCAN", "starting_structure": "a guess, made by putting other elements into another crystal's structure, with its cell estimated from like compounds, by learned potentials and a fit to DFT's volumes"}, "ground_state": {"method": "r²SCAN", "program": "dft", "energy_above_hull_meV_per_atom": 0, "band_gap_eV": 0.0, "band_gap_with_spin_orbit_eV": 0.0, "magnetic_order": "ferromagnetic"}, "notes_on_the_results": {"notes": ["It is a half-metal in HSE06: the minority spin has a gap of 4.16 eV, with the Fermi level about 0.6 eV above the gap's lower edge.", "In r²SCAN it is a half-metal too."], "on_the_method": {"known_error": "In our tests HSE06 and r²SCAN disagreed on which magnets are half-metals, as on Co₂MnSi and Co₂FeSi, and we have no test of one spin's gap against measurement."}}, "run_times": {"this_property": ["HSE06 single point with band energies, 2 runs (10 atoms, 5×5×5 k-mesh, bands at 10 k-points, spin-polarised): 9.4 to 13 min each on 32 vCPUs (Intel Xeon).", "PBEsol+U single point, 3 runs (10 atoms, 16 k-points, spin-polarised): 9 s each on 4 vCPUs (Intel Xeon), summing to 27 s.", "PBEsol+U search for the lowest filling of the orbitals (10 atoms, 16 k-points, spin-polarised, light settings): 30 s on 4 vCPUs (Intel Xeon).", "Together these used 12 vCPU-hours."]}}